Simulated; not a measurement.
{"material": "Fm-3m Cs₂TeBr₆(100) on P4₂/mmc PtS(101)", "family": "junctions of semiconductors and insulators", "design": {"substrate": "PtS", "film": "Cs2TeBr6", "fit": 1}, "method": "One abrupt interface between two stoichiometric slabs in vacuum, at 0 K, with the film strained to the substrate. Indices are on the axes of each space group's standard setting. Each crystal was relaxed beforehand in r²SCAN+rVV10 in VASP. The learned potential PET-MAD ranked its faces and endings, and with D3 chose the arrangement, and but for magnetic metals and some other magnets set the film's thinning and inner displacements and each slab's far face, which DFT holds as they are. r²SCAN+rVV10 in our DFT code (PAW, 480 eV, dipole correction) relaxed up to 6 Å on each side of the interface, and the same atoms of each slab alone, for up to three pairs of endings. The values are those of the pair with the highest work of separation less the cost of its two cuts, which is the potential's less what the bare slabs gain in DFT. Band edges are those of the unstrained bulk crystals in HSE06, plus any spin–orbit shift from r²SCAN in VASP, lined up by the atoms' potentials in each slab's middle, and followed to the interface along any field there.", "check_against_measurements": {"summary": "The valence offsets were compared with published measurements on 103 pairs, whatever face was measured, and the conduction offsets on 40, many of them derived from measured gaps. They were 0.91 and 0.93 eV off (root mean square). Half of the valence offsets were within 0.38 eV, but 19 missed by over 1 eV, and the worst by 3.9 eV. Sorted afterwards, those with a face that is said to be made neutral by a partly filled plane, or with a warning of a field, did no better than predicting no change, and those with a gap of over 6 eV were about 1.2 eV off. The work and the dipole are unchecked. About a fifth of the library was added after this comparison: most of its magnets, ordered alloys and semimetals, every crystal of over 24 atoms, and those with Pr, Nd or a noble gas.", "properties": {"valence offset": {"bar": "missed, with a mean error in a change of 0.92 eV, against a bar of 0.35 and 1.76 for predicting no change", "least_change_taken_as_resolved": "0.95 eV"}, "conduction offset": {"bar": "missed, with a mean error in a change of 0.70 eV, against a bar of 0.35 and 1.42 for predicting no change", "least_change_taken_as_resolved": "0.95 eV"}}}, "known_limit": "Our DFT code often warns that a k-mesh, which is shifted off Γ, lacks the crystal's symmetry. For 107 bulk crystals with that warning, the HSE06 gaps were within 0.1 eV of VASP's. Its effect on the slabs is untested.", "warnings": ["Nothing tests how far the two crystals would react in time, or whether this interface could be grown. Other faces, endings or oxygen contents can give very different values."], "caution": "Some of these results are doubtful; see the notes after them.", "substrate": {"formula": "PtS", "space_group": "P4_2/mmc", "lattice_lengths_A": [3.476, 3.476, 6.121], "face": "(101)", "cells_in_the_ending": 1, "outer_planes_before_relaxing": "S, Pt₂ at 0.8 Å, S at 1.5 Å", "on_the_relaxed_bare_face": "each element's outermost atom lies at a depth of 0.0 Å for S and 0.8 Å for Pt", "hse06_gap_eV": 1.57, "r2scan_rvv10_gap_without_spin_orbit_coupling_eV": 0.8, "spin_orbit_coupling_included": true, "bare_ionisation_energy_eV": 6.04, "bare_electron_affinity_eV": 4.48}, "film": {"formula": "Cs2TeBr6", "space_group": "Fm-3m", "lattice_lengths_A": [10.878, 10.878, 10.878], "face": "(100)", "cells_in_the_ending": 1, "outer_planes_before_relaxing": "CsBr, TeBr₄ at 2.7 Å (the cut goes through a plane of Cs₂Br₂, and leaves it partly filled, with CsBr)", "on_the_relaxed_bare_face": "each element's outermost atom lies at a depth of 0.0 Å for Br, 0.5 Å for Cs and 2.7 Å for Te", "note": "The lattice lengths are the unstrained crystal's, and the bare levels the strained film's.", "hse06_gap_eV": 2.44, "r2scan_rvv10_gap_without_spin_orbit_coupling_eV": 2.11, "spin_orbit_coupling_included": true, "bare_ionisation_energy_eV": 5.51, "bare_electron_affinity_eV": 3.07}, "fit": "2 cells of Cs₂TeBr₆(100) on 5 of PtS(101), with [011] along [1-1-1], in 122.4 Å² and 232 atoms; the film is strained by +2.3% and +1.1% in the plane and −1.6% along its normal", "values": {"valence_offset_eV": -1.47, "conduction_offset_eV": -0.6, "work_of_separation_J_per_m2": 0.38, "shortest_distance_across_A": 2.58, "interface_dipole_eV": -2.01, "alignment": "staggered (type II), with the lower conduction edge in Cs₂TeBr₆ and the higher valence edge in PtS"}, "standard_errors": {}, "definitions": {"valence_offset_eV": "The film's valence edge less the substrate's.", "conduction_offset_eV": "The film's conduction edge less the substrate's.", "work_of_separation_J_per_m2": "The energy to part the interface into two relaxed slabs, with the film still strained.", "shortest_distance_across_A": "The shortest distance between an atom of the substrate and one of the film.", "interface_dipole_eV": "How far joining raises the film's levels against the substrate's, from where a common vacuum level puts them."}, "search": ["the learned potential PET-MAD, with D3's dispersion, relaxed 32 placings, and has a work of separation of 0.48 J/m² for this one", "PtS ends, before relaxing and in one cell of its face, in S, Pt₂ at 0.8 Å, S at 1.5 Å", "Cs₂TeBr₆ ends, before relaxing and in one cell of its face, in CsBr, TeBr₄ at 2.7 Å (the cut goes through a plane of Cs₂Br₂, and leaves it partly filled, with CsBr)"], "other_endings": [], "bonding": "shortest distance across 2.58 Å (Br–Pt, the film's atom first); contacts within 1.17 times their covalent radii and 0.7 Å of both atoms' shortest: Br–Pt 3.3 per nm² at 2.58–2.75 Å, Cs–Pt 1.6 per nm² at 3.34–4.03 Å, Cs–S 4.1 per nm² at 3.39–3.95 Å", "structure": {"cell_A": [[3.476, 7.04, 0.0], [-13.906, 7.04, 0.0], [0.0, 0.0, 60.48]], "symbols": "S Pt Pt S S Pt Pt S S Pt Pt S S Pt Pt S S Pt Pt S S Pt Pt S S Pt Pt S S Pt Pt S S Pt Pt S S Pt Pt S S Pt Pt S S Pt Pt S S Pt Pt S S Pt Pt S S Pt Pt S S Pt Pt S S Pt Pt S S Pt Pt S S Pt Pt S S Pt Pt S S Pt Pt S S Pt Pt S S Pt Pt S S Pt Pt S S Pt Pt S S Pt Pt S S Pt Pt S S Pt Pt S S Pt Pt S S Pt Pt S S Pt Pt S S Pt Pt S S Pt Pt S S Pt Pt S S Pt Pt S S Pt Pt S S Pt Pt S S Pt Pt S S Pt Pt S S Pt Pt S Cs Br Te Br Br Br Br Br Cs Cs Br Te Br Br Br Br Br Cs Cs Br Te Br Br Br Br Br Cs Cs Br Te Br Br Br Br Br Cs Cs Br Te Br Br Br Br Br Cs Cs Br Te Br Br Br Br Br Cs Cs Br Te Br Br Br Br Br Cs Cs Br Te Br Br Br Br Br Cs", "substrate_atoms": 160, "positions_from_the_learned_potential_A": [[-10.43, 10.49, 7.32], [-8.69, 9.18, 8.12], [-10.43, 12.59, 8.13], [-10.43, 7.8, 8.78], [-10.43, 12.16, 10.33], [-8.69, 10.82, 11.05], [-10.43, 7.31, 11.05], [-10.43, 9.49, 11.81], [-10.43, 13.87, 13.32], [-8.69, 12.53, 14.07], [-10.43, 9.01, 14.07], [-10.43, 11.2, 14.83], [-10.43, 8.54, 16.34], [-8.69, 7.21, 17.1], [-10.43, 10.73, 17.1], [-10.43, 12.92, 17.85], [-10.43, 10.26, 19.36], [-8.69, 8.93, 20.12], [-10.43, 12.45, 20.12], [-10.43, 7.6, 20.87], [-10.43, 11.98, 22.39], [-8.69, 10.65, 23.14], [-10.43, 7.13, 23.14], [-10.43, 9.31, 23.9], [-10.42, 13.68, 25.41], [-8.69, 12.34, 26.17], [-10.45, 8.83, 26.16], [-10.45, 11.01, 26.93], [-10.36, 8.31, 28.41], [-8.69, 6.86, 29.03], [-10.08, 10.54, 29.11], [-10.36, 12.69, 29.88], [-6.95, 10.49, 7.32], [-5.22, 9.18, 8.12], [-10.43, 5.55, 8.13], [-6.95, 7.8, 8.78], [-6.95, 12.16, 10.33], [-5.21, 10.82, 11.05], [-6.95, 7.31, 11.05], [-6.95, 9.49, 11.81], [-10.43, 6.83, 13.32], [-8.69, 5.5, 14.07], [-6.95, 9.01, 14.07], [-6.95, 11.2, 14.83], [-6.95, 8.54, 16.34], [-5.21, 7.21, 17.1], [-6.95, 10.73, 17.1], [-10.43, 5.88, 17.85], [-6.95, 10.26, 19.36], [-5.21, 8.93, 20.12], [-10.43, 5.41, 20.12], [-6.95, 7.6, 20.87], [-6.95, 11.98, 22.39], [-5.21, 10.65, 23.14], [-6.95, 7.13, 23.14], [-6.95, 9.31, 23.9], [-10.44, 6.65, 25.41], [-8.69, 5.33, 26.19], [-6.95, 8.84, 26.16], [-6.92, 11.02, 26.93], [-6.99, 8.28, 28.39], [-5.21, 6.91, 28.99], [-7.18, 10.54, 29.13], [-10.45, 5.65, 29.92], [-3.48, 10.49, 7.32], [-1.74, 9.18, 8.12], [-6.95, 5.55, 8.13], [-3.48, 7.8, 8.78], [-6.95, 5.12, 10.33], [-5.21, 3.78, 11.05], [-3.48, 7.31, 11.05], [-3.47, 9.49, 11.81], [-6.95, 6.83, 13.32], [-5.21, 5.5, 14.07], [-3.48, 9.01, 14.07], [-6.95, 4.16, 14.83], [-3.48, 8.54, 16.34], [-1.74, 7.21, 17.1], [-6.95, 3.69, 17.1], [-6.95, 5.88, 17.85], [-3.48, 10.26, 19.36], [-1.74, 8.93, 20.12], [-6.95, 5.41, 20.12], [-3.48, 7.6, 20.87], [-6.95, 4.94, 22.39], [-5.21, 3.61, 23.14], [-3.48, 7.13, 23.14], [-3.48, 9.31, 23.9], [-6.96, 6.66, 25.4], [-5.22, 5.33, 26.18], [-3.46, 8.82, 26.14], [-6.96, 3.98, 26.86], [-3.46, 8.32, 28.4], [-1.73, 6.99, 29.11], [-6.89, 3.5, 29.05], [-6.92, 5.59, 29.87], [-0.0, 3.45, 7.32], [-12.17, 9.18, 8.12], [0.0, 5.55, 8.13], [0.0, 0.76, 8.78], [0.0, 5.12, 10.33], [1.74, 3.78, 11.05], [0.0, 0.27, 11.05], [0.0, 2.45, 11.81], [-0.0, 6.83, 13.32], [1.74, 5.5, 14.07], [0.0, 1.98, 14.07], [-0.0, 4.16, 14.83], [-0.0, 1.5, 16.34], [-12.17, 7.21, 17.1], [0.0, 3.69, 17.1], [-0.0, 5.88, 17.85], [0.0, 3.22, 19.36], [-12.17, 8.93, 20.12], [0.0, 5.41, 20.12], [-0.0, 0.56, 20.87], [-0.0, 4.94, 22.39], [1.74, 3.61, 23.14], [-0.0, 0.09, 23.14], [0.0, 2.28, 23.9], [-0.0, 6.64, 25.41], [1.74, 5.34, 26.22], [0.03, 1.79, 26.16], [0.03, 3.97, 26.94], [-0.05, 1.27, 28.41], [-12.15, 7.02, 29.14], [-0.35, 3.49, 29.12], [-0.05, 5.64, 29.9], [-3.48, 3.45, 7.32], [-1.74, 2.14, 8.12], [-3.47, 5.55, 8.13], [0.0, 7.8, 8.78], [-3.47, 5.12, 10.33], [-1.74, 3.78, 11.05], [0.0, 7.31, 11.05], [-3.47, 2.45, 11.81], [-3.48, 6.83, 13.32], [-1.74, 5.5, 14.07], [-3.48, 1.98, 14.07], [-3.48, 4.16, 14.83], [0.0, 8.54, 16.34], [1.74, 7.21, 17.1], [-3.48, 3.69, 17.1], [-3.48, 5.88, 17.85], [-3.48, 3.22, 19.36], [-1.74, 1.89, 20.12], [-3.48, 5.41, 20.12], [0.0, 7.6, 20.87], [-3.48, 4.94, 22.39], [-1.74, 3.61, 23.14], [-0.0, 7.13, 23.14], [-3.48, 2.28, 23.9], [-3.46, 6.63, 25.4], [-1.74, 5.29, 26.17], [-3.5, 1.79, 26.16], [-3.52, 3.97, 26.93], [0.05, 8.3, 28.4], [1.75, 6.85, 29.0], [-3.24, 3.49, 29.13], [-3.46, 5.66, 29.89], [-3.27, 2.61, 52.69], [0.21, 0.84, 53.16], [0.22, 0.86, 50.41], [-9.35, 12.36, 50.34], [-0.65, 3.43, 50.36], [1.11, 7.04, 50.35], [-11.11, 8.74, 50.36], [0.22, 0.87, 47.71], [1.96, 4.38, 47.71], [-3.26, 2.62, 47.63], [-1.53, 6.13, 47.7], [-1.52, 6.14, 44.99], [-0.67, 3.56, 44.99], [-9.33, 12.24, 44.99], [-11.05, 8.79, 44.99], [1.05, 7.01, 44.99], [-1.52, 6.14, 42.28], [-3.26, 2.62, 42.31], [1.95, 4.38, 42.31], [0.21, 0.86, 42.35], [0.21, 0.86, 39.64], [-9.36, 12.36, 39.64], [-0.64, 3.44, 39.64], [1.11, 7.03, 39.64], [-11.11, 8.77, 39.64], [0.19, 0.83, 36.92], [1.96, 4.38, 37.08], [-3.3, 2.67, 36.98], [-1.51, 6.29, 36.77], [-1.48, 6.12, 34.18], [-0.73, 3.56, 34.63], [-9.48, 12.19, 34.4], [-10.96, 8.62, 34.51], [1.09, 6.86, 34.24], [-8.61, 9.82, 31.24], [1.76, 3.8, 32.12], [-10.22, 6.13, 52.69], [-6.74, 4.36, 53.16], [-6.74, 4.38, 50.41], [-2.4, 8.84, 50.34], [-7.6, 6.95, 50.36], [-5.84, 10.56, 50.35], [-4.16, 5.22, 50.36], [-6.73, 4.38, 47.71], [-4.99, 7.9, 47.71], [-10.21, 6.14, 47.63], [-8.48, 9.65, 47.7], [-8.48, 9.66, 44.99], [-7.62, 7.08, 44.99], [-2.38, 8.72, 44.99], [-4.1, 5.27, 44.99], [-5.9, 10.53, 44.99], [-8.48, 9.66, 42.28], [-10.22, 6.14, 42.31], [-5.0, 7.9, 42.31], [-6.74, 4.38, 42.35], [-6.74, 4.38, 39.64], [-2.41, 8.84, 39.64], [-7.59, 6.96, 39.64], [-5.84, 10.55, 39.64], [-4.16, 5.25, 39.64], [-6.72, 4.37, 36.91], [-4.98, 7.94, 37.0], [-10.19, 6.14, 37.03], [-8.42, 9.68, 36.97], [-8.48, 9.71, 34.37], [-7.51, 7.17, 34.35], [-2.18, 8.73, 34.16], [-4.08, 5.39, 34.3], [-5.99, 10.73, 34.38], [-1.79, 2.85, 31.17], [-4.99, 8.29, 32.03]], "relaxed_positions_A": [[-10.43, 10.49, 7.32], [-8.69, 9.18, 8.12], [-10.43, 12.59, 8.13], [-10.43, 7.8, 8.78], [-10.43, 12.16, 10.33], [-8.69, 10.82, 11.05], [-10.43, 7.31, 11.05], [-10.43, 9.49, 11.81], [-10.43, 13.87, 13.32], [-8.69, 12.53, 14.07], [-10.43, 9.01, 14.07], [-10.43, 11.2, 14.83], [-10.43, 8.54, 16.34], [-8.69, 7.21, 17.1], [-10.43, 10.73, 17.1], [-10.43, 12.92, 17.85], [-10.43, 10.26, 19.36], [-8.69, 8.93, 20.12], [-10.43, 12.45, 20.12], [-10.43, 7.6, 20.87], [-10.43, 11.98, 22.39], [-8.69, 10.65, 23.14], [-10.43, 7.13, 23.14], [-10.43, 9.31, 23.9], [-10.42, 13.7, 25.42], [-8.69, 12.37, 26.22], [-10.44, 8.86, 26.17], [-10.44, 11.03, 26.95], [-10.37, 8.33, 28.42], [-8.69, 6.87, 28.98], [-10.11, 10.55, 29.13], [-10.37, 12.7, 29.87], [-6.95, 10.49, 7.32], [-5.22, 9.18, 8.12], [-10.43, 5.55, 8.13], [-6.95, 7.8, 8.78], [-6.95, 12.16, 10.33], [-5.21, 10.82, 11.05], [-6.95, 7.31, 11.05], [-6.95, 9.49, 11.81], [-10.43, 6.83, 13.32], [-8.69, 5.5, 14.07], [-6.95, 9.01, 14.07], [-6.95, 11.2, 14.83], [-6.95, 8.54, 16.34], [-5.21, 7.21, 17.1], [-6.95, 10.73, 17.1], [-10.43, 5.88, 17.85], [-6.95, 10.26, 19.36], [-5.21, 8.93, 20.12], [-10.43, 5.41, 20.12], [-6.95, 7.6, 20.87], [-6.95, 11.98, 22.39], [-5.21, 10.65, 23.14], [-6.95, 7.13, 23.14], [-6.95, 9.31, 23.9], [-10.43, 6.66, 25.42], [-8.69, 5.36, 26.25], [-6.95, 8.86, 26.17], [-6.93, 11.03, 26.96], [-6.98, 8.31, 28.4], [-5.21, 6.9, 28.97], [-7.14, 10.56, 29.16], [-10.45, 5.67, 29.92], [-3.48, 10.49, 7.32], [-1.74, 9.18, 8.12], [-6.95, 5.55, 8.13], [-3.48, 7.8, 8.78], [-6.95, 5.12, 10.33], [-5.21, 3.78, 11.05], [-3.48, 7.31, 11.05], [-3.47, 9.49, 11.81], [-6.95, 6.83, 13.32], [-5.21, 5.5, 14.07], [-3.48, 9.01, 14.07], [-6.95, 4.16, 14.83], [-3.48, 8.54, 16.34], [-1.74, 7.21, 17.1], [-6.95, 3.69, 17.1], [-6.95, 5.88, 17.85], [-3.48, 10.26, 19.36], [-1.74, 8.93, 20.12], [-6.95, 5.41, 20.12], [-3.48, 7.6, 20.87], [-6.95, 4.94, 22.39], [-5.21, 3.61, 23.14], [-3.48, 7.13, 23.14], [-3.48, 9.31, 23.9], [-6.96, 6.68, 25.41], [-5.22, 5.35, 26.23], [-3.46, 8.85, 26.16], [-6.96, 3.99, 26.89], [-3.47, 8.32, 28.4], [-1.73, 7.0, 29.11], [-6.94, 3.51, 29.07], [-6.94, 5.61, 29.83], [-0.0, 3.45, 7.32], [-12.17, 9.18, 8.12], [0.0, 5.55, 8.13], [0.0, 0.76, 8.78], [0.0, 5.12, 10.33], [1.74, 3.78, 11.05], [0.0, 0.27, 11.05], [0.0, 2.45, 11.81], [0.0, 6.83, 13.32], [1.74, 5.5, 14.07], [0.0, 1.98, 14.07], [0.0, 4.16, 14.83], [0.0, 1.5, 16.34], [-12.17, 7.21, 17.1], [0.0, 3.69, 17.1], [0.0, 5.88, 17.85], [0.0, 3.22, 19.36], [-12.17, 8.93, 20.12], [0.0, 5.41, 20.12], [0.0, 0.56, 20.87], [0.0, 4.94, 22.39], [1.74, 3.61, 23.14], [0.0, 0.09, 23.14], [0.0, 2.28, 23.9], [-0.01, 6.65, 25.42], [1.74, 5.36, 26.27], [0.03, 1.81, 26.17], [0.03, 3.98, 26.98], [-0.06, 1.28, 28.42], [-12.16, 7.03, 29.12], [-0.35, 3.5, 29.16], [-0.05, 5.66, 29.91], [-3.48, 3.45, 7.32], [-1.74, 2.14, 8.12], [-3.47, 5.55, 8.13], [0.0, 7.8, 8.78], [-3.47, 5.12, 10.33], [-1.74, 3.78, 11.05], [0.0, 7.31, 11.05], [-3.47, 2.45, 11.81], [-3.48, 6.83, 13.32], [-1.74, 5.5, 14.07], [-3.48, 1.98, 14.07], [-3.48, 4.16, 14.83], [0.0, 8.54, 16.34], [1.74, 7.21, 17.1], [-3.48, 3.69, 17.1], [-3.48, 5.88, 17.85], [-3.48, 3.22, 19.36], [-1.74, 1.89, 20.12], [-3.48, 5.41, 20.12], [0.0, 7.6, 20.87], [-3.48, 4.94, 22.39], [-1.74, 3.61, 23.14], [0.0, 7.13, 23.14], [-3.48, 2.28, 23.9], [-3.47, 6.64, 25.42], [-1.74, 5.31, 26.21], [-3.5, 1.8, 26.17], [-3.52, 3.98, 26.96], [0.05, 8.31, 28.41], [1.74, 6.84, 28.96], [-3.25, 3.51, 29.15], [-3.46, 5.67, 29.9], [-3.25, 2.6, 52.65], [0.23, 0.84, 53.12], [0.24, 0.86, 50.37], [-9.33, 12.36, 50.3], [-0.63, 3.43, 50.32], [1.13, 7.04, 50.31], [-11.09, 8.74, 50.32], [0.24, 0.86, 47.67], [1.98, 4.38, 47.67], [-3.24, 2.62, 47.59], [-1.5, 6.13, 47.66], [-1.5, 6.14, 44.95], [-0.65, 3.56, 44.95], [-9.31, 12.24, 44.95], [-11.03, 8.79, 44.95], [1.08, 7.01, 44.95], [-1.5, 6.14, 42.24], [-3.24, 2.62, 42.28], [1.97, 4.38, 42.27], [0.24, 0.86, 42.31], [0.24, 0.86, 39.6], [-9.34, 12.35, 39.6], [-0.62, 3.44, 39.6], [1.14, 7.03, 39.6], [-11.09, 8.77, 39.6], [0.22, 0.83, 36.91], [1.96, 4.4, 37.01], [-3.3, 2.62, 36.9], [-1.53, 6.27, 36.83], [-1.46, 6.08, 34.14], [-0.7, 3.53, 34.64], [-9.43, 12.2, 34.37], [-10.96, 8.64, 34.5], [1.11, 6.86, 34.23], [-8.58, 9.79, 31.28], [1.75, 3.81, 32.12], [-10.2, 6.12, 52.65], [-6.72, 4.36, 53.12], [-6.71, 4.38, 50.37], [-2.38, 8.84, 50.3], [-7.58, 6.95, 50.32], [-5.82, 10.56, 50.31], [-4.13, 5.22, 50.32], [-6.71, 4.38, 47.67], [-4.97, 7.9, 47.67], [-10.19, 6.14, 47.59], [-8.46, 9.65, 47.66], [-8.45, 9.66, 44.95], [-7.6, 7.08, 44.95], [-2.36, 8.72, 44.95], [-4.08, 5.27, 44.95], [-5.88, 10.53, 44.95], [-8.45, 9.66, 42.24], [-10.19, 6.14, 42.28], [-4.98, 7.9, 42.27], [-6.72, 4.38, 42.31], [-6.72, 4.38, 39.6], [-2.39, 8.83, 39.6], [-7.57, 6.96, 39.6], [-5.82, 10.55, 39.6], [-4.14, 5.25, 39.6], [-6.7, 4.38, 36.89], [-4.93, 7.92, 36.89], [-10.17, 6.13, 36.96], [-8.39, 9.69, 36.95], [-8.46, 9.7, 34.31], [-7.52, 7.15, 34.32], [-2.15, 8.7, 34.11], [-4.06, 5.35, 34.24], [-5.95, 10.71, 34.33], [-1.81, 2.89, 31.21], [-4.97, 8.24, 32.01]], "largest_force_eV_per_A": 0.08}, "notes_on_the_results": {"warnings": ["Cs₂TeBr₆'s bare levels, and so the dipole, are those of its partly filled plane, and may be far from a real surface's. So may the line-up, where the crystals hardly bond.", "The joined cell has next to no gap in r²SCAN, so the offsets depend on how the states there are filled.", "The joined cell has rearranged, moving an atom of Br in Cs₂TeBr₆ by 3.3 Å, and another search could end elsewhere.", "The crystals have begun to react or mix, and the values include that. These atoms have lost at least half of their shortest bonds to their own crystal, and are bonded to the other: 1 Br of Cs₂TeBr₆ (from Te to Pt)."]}, "run_times": ["structure search with the learned potential PET-MAD and D3 (232 atoms): 394 s on 16 vCPUs (Intel Xeon).", "r²SCAN+rVV10 potentials and edges of a bulk crystal in our DFT code, 2 runs (4 to 9 atoms): 5 to 8 s each on 16 vCPUs (AMD EPYC, Intel Xeon).", "HSE06 band edges of a bulk crystal in our DFT code, 2 runs (4 to 9 atoms): 8 to 14 s each on 16 vCPUs (AMD EPYC, Intel Xeon).", "r²SCAN+rVV10 relaxation of a slab in our DFT code, 3 runs (72 to 232 atoms): 48 to 1,501 s each on 16 vCPUs (Intel Xeon).", "r²SCAN+rVV10 single point of a slab in our DFT code (232 atoms): 422 s on 60 vCPUs (Intel Xeon).", "r²SCAN+rVV10 single point of a slab in our DFT code, 2 runs (72 to 160 atoms): 92 to 283 s each on 16 vCPUs (Intel Xeon)."]}